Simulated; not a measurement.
{"film": "amorphous In–Zn oxide (In:Zn = 5:1)", "defect": "one H in an oxygen vacancy", "series": "Single H atoms in oxygen vacancies in amorphous In–Zn oxide (In:Zn = 5:1), from site to site", "method": "Plane-wave PAW DFT in our DFT code, at the one k-point (¼, ¼, ¼) and at the film's own fixed lattice. r²SCAN found the structures, with the middle of a smooth cutoff at 330 eV in the searches and then at 540 eV. HSE06, DD-PBE0 and HISS are single points at those structures, at 510 eV. DD-PBE0 has 1/ε∞ = 0.244 of exact exchange, by the film's calculated ε∞, and HISS is a double range-separated hybrid. An even number of electrons was relaxed without spin, and then tested for a lower magnetic state in r²SCAN, but in the hybrids only at saddles with a narrow gap. \"HSE06, relaxed\" is no single point, but has each structure converged again in HSE06. At each charge DFT relaxed starting structures about the site, and for a full shell that stayed there a learned potential proposed more. The lowest form at the site was taken, which needn't be the lowest in the cell. Where hops were searched, it then settled, step by step, into any lower minimum that it reaches with its electrons kept, either over less than 0.2 eV or, if that minimum is no hop away, by a way no higher than its lowest hop. Values are for the settled form unless they say otherwise. Only forms with the H on metal were searched, and a hydroxyl beside trapped electrons may lie lower. Further electrons count as the defect's if a metal within 4.2 Å of the H has a good share of them, so their trap may be a new bond beside it. Some starts at −1 moved metals or an O by 1 to 3 Å to make room for one, and how fast such a form arises is unknown. The learned potential followed up only the first round of those starts, and only where that gave a new or lower form. A hop moves an O or H by over 1.5 Å to another site, or changes what an H is bonded to. It keeps any trapped electrons at every minimum and saddle on its way, and in r²SCAN has a barrier back of at least 0.15 eV. Its barrier is r²SCAN's highest saddle over the start, with no zero-point energy or correction for images. Where it has several, those within 0.1 eV of that one were tested too, and some lower ones, as where its prefactor is large. Its rate adds the waiting time over any of them that lengthens the wait by a quarter or more in some method. An untested one may still be the slowest. A rate is along that one way, and counts no time in any minimum but the start. A hop's end may fall further. A single hop may be undone, so these aren't the activation energies of diffusion. Climbing-image nudged elastic bands (NEBs) ran towards the likeliest neighbouring minima. A saddle was sought at each hump, and any that converged was relaxed down both sides, until saddles, or NEBs with no hump, joined the two ends, or a few rounds had run. The lowest hops found are given, with each sort of end in turn. Rates are from harmonic transition-state theory with quantum modes and no thermal expansion, times Skodje and Truhlar's tunnelling factor for a parabolic barrier. A prefactor is one saddle's rate divided by exp(−barrier/kT), so it includes the zero-point energy, which the barrier leaves out. Every method's rate has r²SCAN's prefactor, in which any other mode within 15 cm⁻¹ of zero counts as 15. The modes are the whole cell's, at the lower cutoff. Structures and charges are r²SCAN's. In, Ga and Zn count as bonded to O within 2.65, 2.35 and 2.5 Å, and to H within 2.45, 2.2 and 2.25. A bond to O is broken or made if it passes that by 0.15 Å on both sides. Coordinates are in Å from the O, the vacant site, the H or the middle of two H.", "film's_making": "The film is modelled by 7 cubic, periodic and stoichiometric cells of 174 atoms, with no surface and no hydrogen of their own. A learned potential cooled each from a melt, at 30 K/ps from 1,900 to 700 K, at no pressure. Most compositions were cooled more slowly, but those like this one then tend to crystallise. 1 more of this film's cells was dropped for beginning to crystallise. r²SCAN relaxed the cells to zero pressure, though a cube keeps a shear stress of about 1 GPa, and aged them: it put a vacancy (neutral, and +2) or a proton at each O, or a hydride beside each metal atom, relaxed, undid that and relaxed again, and kept any form that was over 0.04 eV lower with no O–O or metal–metal bond. A wider search can still find lower ones. A sputtered or ALD film isn't made so, and its structure may differ.", "known_errors": "At 34 sites r²SCAN's search was repeated with twice the effort and another seed. Of their 50 lowest barriers, 37 stayed within 0.05 eV. The rest moved by a median of 24%, and three several-fold, mostly as the defect began in another form. At the full cutoff and with opposite finite differences, 12 hops' r²SCAN prefactors moved by 0.08 of a decade (root mean square; 20%), but the harmonic approximation itself wasn't tested. Converged again in cells eight times as large, in r²SCAN at the lower cutoff, 61 barriers moved by 0.10 eV (root mean square; 12% of their mean), and most where the defect rearranges the film widely. Nine more had saddles whose filled level lay over r²SCAN's conduction edge or within 0.3 eV of it, and at least four of those ionised. Even with their electrons kept at the defect, the nine fell by 25% on average (17% in HSE06 at those structures), and two by over 75%. At the same structures, 31 r²SCAN barriers differed in VASP by 0.05 eV (root mean square; 6%). Against the RPA at the same structures, 36 barriers of defects with H were on average 12% lower in r²SCAN, and 7 to 8% in HSE06 and DD-PBE0, while HISS's scattered by 12%. For 24 of bare vacancies, the root mean square difference was 5% in HSE06 and DD-PBE0, 10% in r²SCAN and 14% in HISS.", "lab_check": "We found no measured barrier or rate that is known to be this defect's, so these values are unchecked. Models of films' anneals and transistors' drift that were built on like calculations have missed their tests against measurements.", "cell": {"atoms": "In60 Zn12 O102", "side_Å": 13.3, "film's_density_g/cm³": 6.63}, "site": "cell 1, site 151 (In4Zn), an O that was chosen at random, apart from its cell's others", "charges": [{"charge": "+1", "start": {"vacant_O_site_in_the_perfect_film": {"its_metals_(and_how_many_O_each_has)": "Zn at 2.04 Å (5 O), In at 2.27 Å (6 O), In at 2.32 Å (6 O), In at 2.43 Å (6 O), In at 2.53 Å (6 O)", "Bader_charge_e": -1.31, "electron's_potential_energy_over_the_mean_at_O_eV": 0.16}, "hydrogen_is": "H on metal", "hydrogen": [{"nearest_O_Å": 2.732, "its_metals": "Zn at 1.68 Å (3 O), In at 1.99 Å (5 O)", "Bader_charge_e": -0.46}]}, "search": "36 relaxations at neighbouring places, 7 NEBs and 10 saddles", "ionising": "It can give electrons to the conduction band, as it becomes a hydroxyl. In r²SCAN the lowest such way found has its top 1.22 eV over the start. That is only an upper bound, and has no rate, since the band lies well over its true edge at this k-point.", "hops": "None with a converged saddle and its electrons trapped all the way was found within about 3 eV, which doesn't show that there is none."}], "note_on_the_runs": "A run of rough relaxations has up to four, with the time of all and the steps of the longest.", "run_times": ["rough r²SCAN relaxations of a search, in our DFT code, 9 runs (174 atoms): 385 to 567 s each on 8 vCPUs (AMD EPYC, Intel Xeon).", "rough r²SCAN bands, with their saddles and descents, in our DFT code, 7 runs (174 atoms): 209 to 2,170 s each on 8 vCPUs (AMD EPYC).", "r²SCAN saddle search and single point, in our DFT code (174 atoms): 412 s on 8 vCPUs (AMD EPYC)."]}